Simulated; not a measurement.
{"series": "OH replaced by X (5.7 per nm², or 3/2 for each (1×1) cell of the unreconstructed face), on hydroxylated monoclinic HfO₂(001), with 7.6 bridging OH per nm²", "what_changes": "the halogen X", "about": "These values are gathered from the members' own records, and the series may have further members that aren't given here. A pair of members is compared in the methods that have both. The methods disagree on it if two put it in opposite orders, each by more than any stated margin, and it's otherwise too close to tell if one is within that margin. Signs are counted likewise. A percentage is null where the mean size is within the margin. Agreement between methods doesn't show that they're right.", "quantities": [{"quantity": "the mean energy of OH(surface) + HX(g) → X(surface) + H₂O(g), in eV", "methods_and_checks": ["r²SCAN+rVV10, on the lowest structures that a search on learned potentials and DFT's relaxations found. A mean or a change counts from the starting surface. RPBE, rev-vdW-DF2 and HSE06 are single points on the r²SCAN+rVV10 structures and lattice, and of those only rev-vdW-DF2 has dispersion. The cell keeps the untreated lattice, so a modified layer can be strained. Energies have no zero-point, thermal or spin–orbit terms, and none is a barrier. These values haven't been checked against measurements."], "members": [{"member": "F", "note": "The added atoms lie on the surface, and break none of its back bonds.", "r²SCAN+rVV10": -0.38, "RPBE": -0.5, "rev-vdW-DF2": -0.35, "HSE06": -0.41}, {"member": "Cl", "note": "The added atoms lie on the surface, and break none of its back bonds.", "r²SCAN+rVV10": 0.08, "RPBE": 0.06, "rev-vdW-DF2": 0.07, "HSE06": 0.07}, {"member": "Br", "note": "The added atoms lie on the surface, and break none of its back bonds.", "r²SCAN+rVV10": 0.07, "RPBE": 0.13, "rev-vdW-DF2": 0.09, "HSE06": 0.1}], "agreement": {"margin": 0.03, "all methods": {"on_each_member's_sign": {"agree": 3, "disagree": 0}, "on_each_pair's_order": {"agree": 2, "disagree": 0, "too_close_to_tell": 1}}, "RPBE against r²SCAN+rVV10": {"on_each_member's_sign": {"agree": 3, "disagree": 0}, "on_each_pair's_order": {"agree": 2, "disagree": 0, "too_close_to_tell": 1}, "mean_difference": -0.0267, "mean_absolute_difference_as_percent_of_the_mean_size": 37.7, "mean_absolute_difference_in_changes_between_members_as_percent_of_their_mean_size": 39.1}, "rev-vdW-DF2 against r²SCAN+rVV10": {"on_each_member's_sign": {"agree": 3, "disagree": 0}, "on_each_pair's_order": {"agree": 2, "disagree": 0, "too_close_to_tell": 1}, "mean_difference": 0.0133, "mean_absolute_difference_as_percent_of_the_mean_size": 11.3, "mean_absolute_difference_in_changes_between_members_as_percent_of_their_mean_size": 8.7}, "HSE06 against r²SCAN+rVV10": {"on_each_member's_sign": {"agree": 3, "disagree": 0}, "on_each_pair's_order": {"agree": 2, "disagree": 0, "too_close_to_tell": 1}, "mean_difference": -0.00333, "mean_absolute_difference_as_percent_of_the_mean_size": 13.2, "mean_absolute_difference_in_changes_between_members_as_percent_of_their_mean_size": 13.0}}}, {"quantity": "the rise of the vacuum level over the slab's inside, in eV", "methods_and_checks": ["r²SCAN+rVV10, on the lowest structures that a search on learned potentials and DFT's relaxations found. A mean or a change counts from the starting surface. RPBE, rev-vdW-DF2 and HSE06 are single points on the r²SCAN+rVV10 structures and lattice, and of those only rev-vdW-DF2 has dispersion. The cell keeps the untreated lattice, so a modified layer can be strained. Energies have no zero-point, thermal or spin–orbit terms, and none is a barrier. These values haven't been checked against measurements."], "members": [{"member": "F", "r²SCAN+rVV10": 0.9, "RPBE": 0.86, "rev-vdW-DF2": 0.87, "HSE06": 0.92}, {"member": "Cl", "r²SCAN+rVV10": 1.44, "RPBE": 1.45, "rev-vdW-DF2": 1.35, "HSE06": 1.45}, {"member": "Br", "r²SCAN+rVV10": 1.48, "RPBE": 1.46, "rev-vdW-DF2": 1.36, "HSE06": 1.49}], "agreement": {"margin": 0.03, "all methods": {"on_each_member's_sign": {"agree": 3, "disagree": 0}, "on_each_pair's_order": {"agree": 2, "disagree": 0, "too_close_to_tell": 1}}, "RPBE against r²SCAN+rVV10": {"on_each_member's_sign": {"agree": 3, "disagree": 0}, "on_each_pair's_order": {"agree": 2, "disagree": 0, "too_close_to_tell": 1}, "mean_difference": -0.0167, "mean_absolute_difference_as_percent_of_the_mean_size": 1.8, "mean_absolute_difference_in_changes_between_members_as_percent_of_their_mean_size": 8.6}, "rev-vdW-DF2 against r²SCAN+rVV10": {"on_each_member's_sign": {"agree": 3, "disagree": 0}, "on_each_pair's_order": {"agree": 2, "disagree": 0, "too_close_to_tell": 1}, "mean_difference": -0.08, "mean_absolute_difference_as_percent_of_the_mean_size": 6.3, "mean_absolute_difference_in_changes_between_members_as_percent_of_their_mean_size": 15.5}, "HSE06 against r²SCAN+rVV10": {"on_each_member's_sign": {"agree": 3, "disagree": 0}, "on_each_pair's_order": {"agree": 3, "disagree": 0}, "mean_difference": 0.0133, "mean_absolute_difference_as_percent_of_the_mean_size": 1.0, "mean_absolute_difference_in_changes_between_members_as_percent_of_their_mean_size": 1.7}}}, {"quantity": "the energy to take off HfX₄(g), in eV", "methods_and_checks": ["r²SCAN+rVV10. Each value is one local removal from the lowest structure that a search found, with ligands from within 5 Å. What stays behind was only relaxed, so a value is an upper bound, and can jump by several eV between members with the atom that was within reach and how well its hole heals. All the methods share those structures, so their agreement doesn't make such a jump a trend in etching. None has been checked against a measurement. RPBE, rev-vdW-DF2 and HSE06 are single points on the r²SCAN+rVV10 structures and lattice, and of those only rev-vdW-DF2 has dispersion. The cell keeps the untreated lattice, so a modified layer can be strained. Energies have no zero-point, thermal or spin–orbit terms, and none is a barrier."], "members": [{"member": "F", "note": "Bonds cut: 4 Hf–O and 6 Hf–F. It had 2 of its 4 ligands, and took 2 from other atoms.", "r²SCAN+rVV10": 6.4, "RPBE": 3.07, "rev-vdW-DF2": 5.3, "HSE06": 4.97}, {"member": "Cl", "note": "Bonds cut: 6 Hf–Cl and 4 Hf–O. It had 2 of its 4 ligands, but by the net change it left 1 of those behind, and took 3 from other atoms.", "r²SCAN+rVV10": 4.17, "RPBE": 0.76, "rev-vdW-DF2": 3.42, "HSE06": 2.56}, {"member": "Br", "note": "Bonds cut: 4 Hf–O and 6 Hf–Br. It had 2 of its 4 ligands, but by the net change it left 1 of those behind, and took 3 from other atoms.", "r²SCAN+rVV10": 4.08, "RPBE": 0.42, "rev-vdW-DF2": 3.31, "HSE06": 2.31}], "agreement": {"margin": 0.03, "all methods": {"on_each_member's_sign": {"agree": 3, "disagree": 0}, "on_each_pair's_order": {"agree": 3, "disagree": 0}}, "RPBE against r²SCAN+rVV10": {"on_each_member's_sign": {"agree": 3, "disagree": 0}, "on_each_pair's_order": {"agree": 3, "disagree": 0}, "mean_difference": -3.47, "mean_absolute_difference_as_percent_of_the_mean_size": 71.0, "mean_absolute_difference_in_changes_between_members_as_percent_of_their_mean_size": 14.2}, "rev-vdW-DF2 against r²SCAN+rVV10": {"on_each_member's_sign": {"agree": 3, "disagree": 0}, "on_each_pair's_order": {"agree": 3, "disagree": 0}, "mean_difference": -0.873, "mean_absolute_difference_as_percent_of_the_mean_size": 17.9, "mean_absolute_difference_in_changes_between_members_as_percent_of_their_mean_size": 15.1}, "HSE06 against r²SCAN+rVV10": {"on_each_member's_sign": {"agree": 3, "disagree": 0}, "on_each_pair's_order": {"agree": 3, "disagree": 0}, "mean_difference": -1.6, "mean_absolute_difference_as_percent_of_the_mean_size": 32.8, "mean_absolute_difference_in_changes_between_members_as_percent_of_their_mean_size": 14.7}}}]}